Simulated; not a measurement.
{"material": "ZrO2 with Si on 12.5% of the cation sites, as a (111) film at +2% biaxial strain", "wanted": "its permittivity, stiffness and piezoelectric constants", "method": "Plane-wave PAW r²SCAN+rVV10 relaxations, in a cell of 96 sites, from starts that the learned potential PET-MAD proposed.", "no_result": "No stress-free polar phase was found for this composition, so there was no plane from which to strain a film.", "run_times": ["one phase's search with PET-MAD, and its r²SCAN+rVV10 relaxations, 3 runs (96 atoms): 681 to 745 s each on 4 vCPUs (AMD EPYC).", "one phase's search with PET-MAD, and its r²SCAN+rVV10 relaxations, 3 runs (96 atoms): 325 to 881 s each on 8 vCPUs (AMD EPYC)."]}